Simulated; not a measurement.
{"series": "Pairs of Zr on a site of In with a defect on a site of In in bixbyite In2O3, at the charge 0", "what_changes": "the partner", "about": "These values are gathered from the members' own records, and the series may have further members that aren't given here. A pair of members is compared in the methods that have both. The methods disagree on it if two put it in opposite orders, each by more than any stated margin, and it's otherwise too close to tell if one is within that margin. Signs are counted likewise. A percentage is null where the mean size is within the margin. Agreement between methods doesn't show that they're right.", "quantities": [{"quantity": "the relaxation volume, in Å³", "methods_and_checks": ["Plane-wave PAW DFT, from supercells' stresses, with each method on its own lattice. Against measurements, and as a share of their mean size, HSE06 missed the volumes of 12 dopants in Si, Ge, GaAs and diamond by 20% on average, the pressure shifts of 16 levels in Si, Ge, GaAs and InP by 19%, and the traceless dipoles of 6 defects in Si and diamond by 26%, with every clear sign right. Most of those levels' shifts are largely the band's own. No other host was checked, and so no oxide or nitride."], "members": [{"member": "Mg on a site of In", "HSE06": -5.4, "DD-r²SCAN": -4.8, "r²SCAN": -5.5, "HSEsol": -5.0}, {"member": "Zn on a site of In", "HSE06": -4.6, "DD-r²SCAN": -4.3, "r²SCAN": -5.0, "HSEsol": -4.6}], "agreement": {"margin": 0.7, "all methods": {"on_each_member's_sign": {"agree": 2, "disagree": 0}, "on_each_pair's_order": {"agree": 0, "disagree": 0, "too_close_to_tell": 1}}, "DD-r²SCAN against HSE06": {"on_each_member's_sign": {"agree": 2, "disagree": 0}, "on_each_pair's_order": {"agree": 0, "disagree": 0, "too_close_to_tell": 1}, "mean_difference": 0.45, "mean_absolute_difference_as_percent_of_the_mean_size": 9.0, "mean_absolute_difference_in_changes_between_members_as_percent_of_their_mean_size": 37.5}, "r²SCAN against HSE06": {"on_each_member's_sign": {"agree": 2, "disagree": 0}, "on_each_pair's_order": {"agree": 0, "disagree": 0, "too_close_to_tell": 1}, "mean_difference": -0.25, "mean_absolute_difference_as_percent_of_the_mean_size": 5.0, "mean_absolute_difference_in_changes_between_members_as_percent_of_their_mean_size": 37.5}, "HSEsol against HSE06": {"on_each_member's_sign": {"agree": 2, "disagree": 0}, "on_each_pair's_order": {"agree": 0, "disagree": 0, "too_close_to_tell": 1}, "mean_difference": 0.2, "mean_absolute_difference_as_percent_of_the_mean_size": 4.0, "mean_absolute_difference_in_changes_between_members_as_percent_of_their_mean_size": 50.0}}}]}